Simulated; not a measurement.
{"formula": "Ce2PbAt2", "space_group": "P-3m1", "property": "band gap", "method": {"name": "HSE06, without phonons or spin–orbit coupling", "program": "dft", "known_error": "We have no test on such magnets, and in our tests on 44 magnetic insulators of 3d metals HSE06 missed the measured gap by 0.7 eV on average."}, "notes": ["Whether the gap is direct is judged in the zone of the magnetic cell, which is 4 times as large as the crystal's primitive cell and folds its bands.", "Spin–orbit coupling, which is left out, may narrow or close this gap.", "In our tests on 186 insulators with lead, it took 0.3 eV off the gap in the median, and up to 1.4.", "HSE06 with spin–orbit coupling isn't set up here for magnets.", "The remaining notes are on the crystal's structure and ground state.", "Nearly all the compounds of At from which the hull is built are copies of like elements' compounds, so a missing competing phase is likelier than usual.", "r²SCAN leaves the 4f electron of trivalent Ce at the Fermi level, which can make an insulator a metal. A partly filled 4f shell has several states in r²SCAN, and a calculation can end in one that is up to 0.1 eV per atom above the lowest. Spin–orbit coupling, left out unless a result names it, is strong in At. In our r²SCAN tests it raised four astatides' formation energies by 0.2 eV per At atom, lowered KAtF₄'s by as much, and narrowed the astatides' gaps by up to 0.9 eV.", "The ground state's band edges weren't searched for again with spin–orbit coupling, so its gap with that may be too wide. The ground state's two gaps alone don't show whether spin–orbit coupling has inverted the bands.", "r²SCAN+rVV10 can choose the wrong magnetic order, or give one to a crystal that really has none."], "caution": "The crystal's structure or ground state is in some doubt; see the notes after the results.", "structure": {"cell": {"a": 4.618, "c": 11.118}, "sites": [["Ce", "2d", "1/3", "2/3", 0.1605], ["Pb", "1a", 0, 0, 0], ["At", "2d", "1/3", "2/3", 0.6537]], "relaxed_in": "r²SCAN+rVV10", "starting_structure": "a guess, made by putting other elements into another crystal's structure, with its cell estimated from like compounds, by learned potentials and a fit to DFT's volumes"}, "values": {"band_gap_eV": 0.48, "gap_type": "direct", "least_direct_gap_eV": 0.48, "band_gap_with_spin_orbit_eV": null}, "ground_state": {"method": "r²SCAN+rVV10", "program": "dft", "energy_above_hull_meV_per_atom": 0, "band_gap_eV": 0.52, "band_gap_with_spin_orbit_eV": 0.21, "magnetic_order": "antiferromagnetic", "kind_of_order_is_decided_in_this_method": false}, "notes_on_the_results": {"notes": ["The remaining notes are on the crystal's structure and ground state.", "One compound that might be among its lowest competing phases, Ce₃PbAt₃ (structure by analogy, space group I4_132, with 28 atoms in its primitive cell), went uncalculated, so the energy above the hull may be too low.", "The magnetic order is undecided, since the states that were compared may fill their orbitals differently."]}, "run_times": {"this_property": ["HSE06 single point with band energies, with its SCF unconverged (20 atoms, 12 k-points, bands at 7 k-points, spin-polarised): 4.6 min on 32 vCPUs (Intel Xeon).", "HSE06 single point with band energies, 2 runs (20 atoms, 12 k-points, bands at 7 k-points, spin-polarised): 40 to 46 min each on 32 vCPUs (Intel Xeon).", "PBEsol+U single point, 2 runs (20 atoms, 4 k-points, spin-polarised): 59 s to 3.3 min each on 4 vCPUs (Intel Xeon).", "PBEsol+U single point (20 atoms, 4 k-points, spin-polarised): 2.2 min on 16 vCPUs (AMD EPYC).", "PBEsol+U search for the lowest filling of the orbitals (20 atoms, 4 k-points, spin-polarised, light settings): 10 min on 4 vCPUs (Intel Xeon).", "Together these used 50 vCPU-hours."]}}